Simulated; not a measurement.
{"formula": "YFeNi4", "space_group": "Cmmm", "property": "Bader charges", "method": {"name": "r²SCAN, with Bader's analysis of the density", "program": "our DFT code", "known_error": "In our tests on over 100 crystals, our DFT code's and VASP's mean charges of an element differed by 0.01 e in the median, and by about 0.3 e at most, in perchlorates, where our DFT code's match a calculation with all the electrons."}, "notes": ["A Bader charge is not an oxidation state: in a salt it's usually smaller, and in an alloy it also counts how the atoms share the space.", "Our own script averages the atoms' charges, and gives any maximum of the density on a bond between two like atoms of a non-metal or metalloid to those atoms.", "Electrons between the atoms, as in an electride, count as an atom's unless the density has a maximum there.", "The remaining notes are on the crystal's structure and ground state.", "r²SCAN can give a metal moments that are too large, or that the real one lacks, and can choose the wrong order."], "caution": "The crystal's structure or ground state is in some doubt; see the notes after the results.", "values": {"mean_charges_e": {"Y": 1.72, "Fe": 0.16, "Ni": -0.47}, "mean_basin_volumes_Å3": {"Y": 14.2, "Fe": 12.8, "Ni": 13.7}}, "structure": {"cell": {"a": 4.983, "b": 8.292, "c": 3.956}, "sites": [["Y", "2a", 0, 0, 0], ["Fe", "2c", 0.5, 0, 0.5], ["Ni", "4f", 0.25, 0.25, 0.5], ["Ni", "4i", 0, 0.3352, 0]], "relaxed_in": "r²SCAN", "starting_structure": "a guess, made by putting other elements into another crystal's structure, and relaxing or resizing it with learned potentials"}, "ground_state": {"method": "r²SCAN", "program": "our DFT code", "energy_above_hull_meV_per_atom": 0, "magnetic_order": "ferromagnetic"}, "notes_on_the_results": {"notes": ["The remaining notes are on the crystal's structure and ground state.", "Learned potentials relaxed some other structures of this formula and put them higher, and DFT didn't calculate them, so one may still be lower."]}, "run_times": {"this_property": ["Our DFT code, r²SCAN single point with Bader charges (6 atoms, 1,100 k-points, spin-polarised): 89 s on 4 vCPUs (AMD EPYC)."]}}